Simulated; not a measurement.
{"series": "Single impacts of Ar at 15 eV on bare W(110), after adding 14.2 O per nm², along the normal", "what_changes": "the aim", "about": "These values are gathered from the members' own records, and the series may have further members that aren't given here. A pair of members is compared in the methods that have both. The methods disagree on it if two put it in opposite orders, each by more than any stated margin, and it's otherwise too close to tell if one is within that margin. Signs are counted likewise. A percentage is null where the mean size is within the margin. Agreement between methods doesn't show that they're right.", "quantities": [{"quantity": "the share of its energy that the projectile takes away, in %", "methods_and_checks": ["Each value is from one trajectory of a neutral atom into a slab at rest, by Born–Oppenheimer dynamics in VASP in the functional that is named. It hasn't been checked against measurements. The periodic cells are small, which can change what leaves and the damage. Such cells were tested against much larger ones with Ar, on a learned potential. Where either cell lost an atom off its top, both lost as many in about 70%. The counts of broken bonds differed by 28% of their mean. Bonds are judged by distance."], "members": [{"member": "a point 0.1 Å from the highest W atom", "note": "In r²SCAN: The Ar is reflected, and keeps 4.72 eV (31.4% of its energy). Nothing else leaves within 400 fs. No bond is left broken or new.", "r²SCAN": 31.4}, {"member": "a point 0.1 Å from the highest atom, which is O", "note": "In r²SCAN: The Ar is reflected, and keeps 4.05 eV (27.0% of its energy). Nothing else leaves within 333 fs. No bond is left broken or new.", "r²SCAN": 27.0}, {"member": "a point 0.1 Å from the middle of the widest gap between the top atoms", "note": "In r²SCAN: The Ar is reflected, and keeps 6.31 eV (42.1% of its energy). Nothing else leaves within 273 fs. No bond is left broken or new.", "r²SCAN": 42.1}, {"member": "point 1 of an evenly scattered sequence", "note": "In r²SCAN: The Ar is reflected, and keeps 6.20 eV (41.4% of its energy). Nothing else leaves within 304 fs. No bond is left broken or new.", "r²SCAN": 41.4}]}, {"quantity": "the projectile's greatest depth beneath the host's highest atom, in Å", "methods_and_checks": ["Each value is from one trajectory of a neutral atom into a slab at rest, by Born–Oppenheimer dynamics in VASP in the functional that is named. It hasn't been checked against measurements."], "members": [{"member": "a point 0.1 Å from the highest W atom", "r²SCAN": -1.8}, {"member": "a point 0.1 Å from the highest atom, which is O", "r²SCAN": -2.13}, {"member": "a point 0.1 Å from the middle of the widest gap between the top atoms", "r²SCAN": -1.64}, {"member": "point 1 of an evenly scattered sequence", "r²SCAN": -1.62}]}, {"quantity": "the greatest kinetic energy of any of the slab's atoms, in eV", "methods_and_checks": ["Each value is from one trajectory of a neutral atom into a slab at rest, by Born–Oppenheimer dynamics in VASP in the functional that is named. It hasn't been checked against measurements."], "members": [{"member": "a point 0.1 Å from the highest W atom", "r²SCAN": 2.14}, {"member": "a point 0.1 Å from the highest atom, which is O", "r²SCAN": 4.51}, {"member": "a point 0.1 Å from the middle of the widest gap between the top atoms", "r²SCAN": 1.27}, {"member": "point 1 of an evenly scattered sequence", "r²SCAN": 1.41}]}, {"quantity": "the potential energy at the step with the greatest force on the projectile, in eV", "methods_and_checks": ["Single points in VASP on structures from one r²SCAN trajectory for each member, counted from the slab at rest and the projectile far away. All the methods share those structures, and what an impact leaves is partly chance, so their agreement doesn't make a jump between members a trend. No such energy has been checked against a measurement."], "members": [{"member": "a point 0.1 Å from the highest W atom", "r²SCAN": 11.83, "r²SCAN+rVV10": 11.57, "PBEsol": 11.05, "RPBE": 12.88}, {"member": "a point 0.1 Å from the highest atom, which is O", "r²SCAN": 7.61, "r²SCAN+rVV10": 7.41, "PBEsol": 7.11, "RPBE": 8.2}, {"member": "a point 0.1 Å from the middle of the widest gap between the top atoms", "r²SCAN": 10.9, "r²SCAN+rVV10": 10.64, "PBEsol": 10.08, "RPBE": 11.74}, {"member": "point 1 of an evenly scattered sequence", "r²SCAN": 11.65, "r²SCAN+rVV10": 11.4, "PBEsol": 10.81, "RPBE": 12.6}], "agreement": {"margin": 0.2, "all methods": {"on_each_member's_sign": {"agree": 4, "disagree": 0}, "on_each_pair's_order": {"agree": 5, "disagree": 0, "too_close_to_tell": 1}}, "r²SCAN+rVV10 against r²SCAN": {"on_each_member's_sign": {"agree": 4, "disagree": 0}, "on_each_pair's_order": {"agree": 5, "disagree": 0, "too_close_to_tell": 1}, "mean_difference": -0.242, "mean_absolute_difference_as_percent_of_the_mean_size": 2.3, "mean_absolute_difference_in_changes_between_members_as_percent_of_their_mean_size": 1.4}, "PBEsol against r²SCAN": {"on_each_member's_sign": {"agree": 4, "disagree": 0}, "on_each_pair's_order": {"agree": 5, "disagree": 0, "too_close_to_tell": 1}, "mean_difference": -0.735, "mean_absolute_difference_as_percent_of_the_mean_size": 7.0, "mean_absolute_difference_in_changes_between_members_as_percent_of_their_mean_size": 7.9}, "RPBE against r²SCAN": {"on_each_member's_sign": {"agree": 4, "disagree": 0}, "on_each_pair's_order": {"agree": 5, "disagree": 0, "too_close_to_tell": 1}, "mean_difference": 0.857, "mean_absolute_difference_as_percent_of_the_mean_size": 8.2, "mean_absolute_difference_in_changes_between_members_as_percent_of_their_mean_size": 11.1}}}]}